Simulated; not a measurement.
{"material": "Fm-3m Cs₂PbCl₆(111) on R-3m Bi₂Se₃(0001)", "family": "junctions of semiconductors and insulators", "design": {"substrate": "Bi2Se3", "film": "Cs2PbCl6", "fit": 1}, "method": "One abrupt interface between two stoichiometric slabs in vacuum, at 0 K, with the film strained to the substrate. Indices are on the axes of each space group's standard setting. Each crystal was relaxed beforehand in r²SCAN+rVV10 in VASP. The learned potential PET-MAD ranked its faces and endings, and with D3 chose the arrangement, and but for magnetic metals and some other magnets set the film's thinning and inner displacements and each slab's far face, which DFT holds as they are. r²SCAN+rVV10 in our DFT code (PAW, 480 eV, dipole correction) relaxed up to 6 Å on each side of the interface, and the same atoms of each slab alone, for up to three pairs of endings. The values are those of the pair with the highest work of separation less the cost of its two cuts, which is the potential's less what the bare slabs gain in DFT. Band edges are those of the unstrained bulk crystals in HSE06, plus any spin–orbit shift, lined up by the atoms' potentials in each slab's middle, and followed to the interface along any field there. The spin–orbit shifts of Bi₂Se₃ and Cs₂PbCl₆ are HSE06's own, on that build. They're how far the whole zone's edges move, against the mean potential, when the coupling is turned on.", "check_against_measurements": {"summary": "The valence offsets were compared with published measurements on 103 pairs, whatever face was measured, and the conduction offsets on 40, many of them derived from measured gaps. They were 0.91 and 0.93 eV off (root mean square). Half of the valence offsets were within 0.38 eV, but 19 missed by over 1 eV, and the worst by 3.9 eV. Sorted afterwards, those with a face that is said to be made neutral by a partly filled plane, or with a warning of a field, did no better than predicting no change, and those with a gap of over 6 eV were about 1.2 eV off. The work and the dipole are unchecked. About a fifth of the library was added after this comparison: most of its magnets, ordered alloys and semimetals, every crystal of over 24 atoms, and those with Pr, Nd or a noble gas.", "properties": {"valence offset": {"bar": "missed, with a mean error in a change of 0.92 eV, against a bar of 0.35 and 1.76 for predicting no change", "least_change_taken_as_resolved": "0.95 eV"}, "conduction offset": {"bar": "missed, with a mean error in a change of 0.70 eV, against a bar of 0.35 and 1.42 for predicting no change", "least_change_taken_as_resolved": "0.95 eV"}}}, "known_limit": "Our DFT code often warns that a k-mesh, which is shifted off Γ, lacks the crystal's symmetry. For 107 bulk crystals with that warning, the HSE06 gaps were within 0.1 eV of VASP's. Its effect on the slabs is untested.", "warnings": ["Nothing tests how far the two crystals would react in time, or whether this interface could be grown. Other faces, endings or oxygen contents can give very different values."], "caution": "Some of these results are doubtful; see the notes after them.", "substrate": {"formula": "Bi2Se3", "space_group": "R-3m", "lattice_lengths_A": [4.148, 4.148, 29.205], "face": "(0001)", "cells_in_the_ending": 1, "outer_planes_before_relaxing": "Se, Bi at 1.6 Å", "on_the_relaxed_bare_face": "each element's outermost atom lies at a depth of 0.0 Å for Se and 1.5 Å for Bi", "hse06_gap_eV": null, "r2scan_rvv10_gap_without_spin_orbit_coupling_eV": 0.57, "spin_orbit_coupling_included": true, "bare_ionisation_energy_eV": null, "bare_electron_affinity_eV": null}, "film": {"formula": "Cs2PbCl6", "space_group": "Fm-3m", "lattice_lengths_A": [10.377, 10.377, 10.377], "face": "(111)", "cells_in_the_ending": 1, "outer_planes_before_relaxing": "CsCl₃, Pb at 1.5 Å, CsCl₃ at 3.0 Å", "on_the_relaxed_bare_face": "each element's outermost atom lies at a depth of 0.0 Å for Cl, 0.0 Å for Cs and 1.4 Å for Pb", "note": "The lattice lengths are the unstrained crystal's, and the bare levels the strained film's.", "hse06_gap_eV": 2.43, "r2scan_rvv10_gap_without_spin_orbit_coupling_eV": 1.59, "spin_orbit_coupling_included": true, "bare_ionisation_energy_eV": 7.72, "bare_electron_affinity_eV": 5.29}, "fit": "1 cell of Cs₂PbCl₆(111) on 3 of Bi₂Se₃(0001), with [1-10] along [10-10], in 44.7 Å² and 81 atoms; the film is strained by −2.1% and −2.1% in the plane and +1.3% along its normal", "values": {"valence_offset_eV": null, "conduction_offset_eV": null, "work_of_separation_J_per_m2": 0.21, "shortest_distance_across_A": 3.55, "interface_dipole_eV": -0.19, "alignment": null}, "standard_errors": {"valence_offset_eV": null, "conduction_offset_eV": null, "interface_dipole_eV": 0.2}, "definitions": {"valence_offset_eV": "The film's valence edge less the substrate's.", "conduction_offset_eV": "The film's conduction edge less the substrate's.", "work_of_separation_J_per_m2": "The energy to part the interface into two relaxed slabs, with the film still strained.", "shortest_distance_across_A": "The shortest distance between an atom of the substrate and one of the film.", "interface_dipole_eV": "How far joining raises the film's levels against the substrate's, from where a common vacuum level puts them.", "standard_errors": "Rough allowances for tied endings, a field in a slab, charge in r²SCAN's bands or a semimetal's gap on the k-mesh. They aren't statistical, and leave out the method's own error."}, "search": ["the learned potential PET-MAD, with D3's dispersion, relaxed 32 placings, and has a work of separation of 0.20 J/m² for this one", "Bi₂Se₃ ends, before relaxing and in one cell of its face, in Se, Bi at 1.6 Å", "Cs₂PbCl₆ ends, before relaxing and in one cell of its face, in CsCl₃, Pb at 1.5 Å, CsCl₃ at 3.0 Å"], "other_endings": [], "bonding": "shortest distance across 3.55 Å (Cs–Se, the film's atom first); contacts within 1.17 times their covalent radii and 0.7 Å of both atoms' shortest: Cs–Se 2.2 per nm² at 3.55 Å", "structure": {"cell_A": [[0.0, 7.184, 0.0], [-6.221, -3.592, 0.0], [0.0, 0.0, 64.0]], "symbols": "Se Bi Se Bi Se Se Bi Se Bi Se Se Bi Se Bi Se Se Bi Se Bi Se Se Bi Se Bi Se Se Bi Se Bi Se Se Bi Se Bi Se Se Bi Se Bi Se Se Bi Se Bi Se Cs Cl Cl Cl Pb Cl Cl Cl Cs Cs Cl Cl Cl Pb Cl Cl Cl Cs Cs Cl Cl Cl Pb Cl Cl Cl Cs Cs Cl Cl Cl Pb Cl Cl Cl Cs", "substrate_atoms": 45, "positions_from_the_learned_potential_A": [[-2.07, 3.6, 6.57], [-2.07, 1.2, 8.11], [-4.14, 2.4, 10.05], [-4.15, 0.0, 11.96], [-2.07, 1.2, 13.52], [-4.15, 2.39, 16.27], [-4.15, 0.0, 17.83], [-2.07, 1.2, 19.76], [-4.15, 2.39, 21.7], [-4.15, 0.0, 23.26], [-2.07, 1.2, 26.0], [-4.15, 2.39, 27.56], [-4.16, -0.0, 29.47], [-2.12, 1.17, 31.42], [-4.15, 2.38, 32.97], [-4.14, 0.01, 6.57], [-4.14, -2.39, 8.11], [-6.22, -1.19, 10.05], [-0.0, 0.0, 11.96], [-4.15, -2.39, 13.52], [-0.0, 2.39, 16.27], [-0.0, 0.0, 17.83], [-4.15, -2.39, 19.76], [-0.0, 2.39, 21.7], [-6.22, -3.59, 23.26], [-4.15, -2.39, 26.0], [-0.0, 2.39, 27.56], [-0.0, 7.18, 29.47], [-4.13, 4.76, 31.42], [-0.01, 2.39, 32.88], [-6.21, -3.59, 6.57], [-6.22, 1.2, 8.11], [-2.07, -1.19, 10.05], [-2.07, 3.59, 11.96], [-6.22, 1.2, 13.52], [-2.07, -1.2, 16.27], [-2.07, 3.59, 17.83], [-0.0, 4.79, 19.76], [-2.07, -1.2, 21.7], [-2.07, 3.59, 23.26], [-0.0, 4.79, 26.0], [-2.07, -1.2, 27.56], [-2.08, 3.59, 29.47], [-0.01, 4.81, 31.42], [-2.08, -1.2, 32.98], [-1.97, -1.06, 57.39], [-5.09, -2.85, 57.42], [-5.09, 0.74, 57.43], [-1.97, 2.53, 57.43], [-4.04, 2.53, 55.98], [-3.02, 0.75, 54.48], [-3.02, 4.31, 54.48], [-6.1, 2.53, 54.48], [-6.12, -1.06, 54.37], [-4.05, 2.53, 51.39], [-0.94, 4.31, 51.34], [-0.92, 0.74, 51.34], [-4.06, -1.05, 51.34], [-6.12, -1.06, 49.86], [-5.08, -2.84, 48.37], [-5.1, 0.72, 48.37], [-1.96, 2.52, 48.37], [-1.97, -1.06, 48.33], [-6.12, -1.06, 45.32], [-3.01, 0.71, 45.27], [-2.99, 4.33, 45.27], [-6.14, 2.54, 45.27], [-1.97, -1.06, 43.79], [-0.93, 4.34, 42.3], [-0.95, 0.72, 42.3], [-4.03, -1.08, 42.3], [-4.05, 2.53, 42.26], [-1.99, -1.06, 39.29], [-5.07, -2.89, 39.18], [-5.07, 0.77, 39.18], [-2.02, 2.54, 39.18], [-4.06, 2.53, 37.65], [-3.01, 0.73, 36.2], [-3.03, 4.32, 36.19], [-6.14, 2.53, 36.2], [-6.13, -1.05, 36.45]], "relaxed_positions_A": [[-2.07, 3.6, 6.57], [-2.07, 1.2, 8.11], [-4.14, 2.4, 10.05], [-4.15, 0.0, 11.96], [-2.07, 1.2, 13.52], [-4.15, 2.39, 16.27], [-4.15, 0.0, 17.83], [-2.07, 1.2, 19.76], [-4.15, 2.39, 21.7], [-4.15, 0.0, 23.26], [-2.07, 1.2, 26.0], [-4.15, 2.39, 27.56], [-4.15, -0.0, 29.49], [-2.11, 1.18, 31.42], [-4.15, 2.39, 32.99], [-4.14, 0.01, 6.57], [-4.14, -2.39, 8.11], [-6.22, -1.19, 10.05], [0.0, 0.0, 11.96], [-4.15, -2.39, 13.52], [0.0, 2.39, 16.27], [0.0, 0.0, 17.83], [-4.15, -2.39, 19.76], [0.0, 2.39, 21.7], [-6.22, -3.59, 23.26], [-4.15, -2.39, 26.0], [0.0, 2.39, 27.56], [0.0, 7.19, 29.49], [-4.12, 4.77, 31.43], [-0.01, 2.39, 32.91], [-6.21, -3.59, 6.57], [-6.22, 1.2, 8.11], [-2.07, -1.19, 10.05], [-2.07, 3.59, 11.96], [-6.22, 1.2, 13.52], [-2.07, -1.2, 16.27], [-2.07, 3.59, 17.83], [0.0, 4.79, 19.76], [-2.07, -1.2, 21.7], [-2.07, 3.59, 23.26], [0.0, 4.79, 26.0], [-2.07, -1.2, 27.56], [-2.07, 3.59, 29.49], [-0.0, 4.82, 31.42], [-2.08, -1.2, 33.0], [-1.98, -1.06, 57.37], [-5.09, -2.85, 57.4], [-5.09, 0.74, 57.41], [-1.97, 2.54, 57.41], [-4.05, 2.54, 55.96], [-3.02, 0.76, 54.46], [-3.02, 4.32, 54.46], [-6.1, 2.53, 54.46], [-6.12, -1.06, 54.35], [-4.05, 2.53, 51.37], [-0.94, 4.31, 51.33], [-0.92, 0.74, 51.33], [-4.07, -1.05, 51.33], [-6.13, -1.06, 49.84], [-5.09, -2.84, 48.35], [-5.1, 0.73, 48.35], [-1.96, 2.52, 48.35], [-1.98, -1.06, 48.31], [-6.13, -1.06, 45.3], [-3.02, 0.72, 45.26], [-3.0, 4.33, 45.26], [-6.14, 2.54, 45.26], [-1.98, -1.06, 43.77], [-0.94, 4.35, 42.28], [-0.96, 0.73, 42.28], [-4.04, -1.07, 42.28], [-4.05, 2.53, 42.24], [-1.99, -1.06, 39.27], [-5.08, -2.89, 39.2], [-5.07, 0.77, 39.2], [-2.02, 2.54, 39.2], [-4.06, 2.53, 37.66], [-3.01, 0.72, 36.23], [-3.02, 4.33, 36.21], [-6.15, 2.53, 36.23], [-6.13, -1.05, 36.45]], "largest_force_eV_per_A": 0.018}, "notes_on_the_results": {"warnings": ["Over the whole zone, and with spin–orbit coupling, HSE06 leaves Bi₂Se₃ next to no gap, so it has no band edges to line up.", "The comparison with measurements had no search of the whole zone, and took every spin–orbit shift from r²SCAN, so it doesn't test how the edges of Cs₂PbCl₆ are found here."], "why_null": "Values of hse06_gap_eV, bare_ionisation_energy_eV, bare_electron_affinity_eV, valence_offset_eV, conduction_offset_eV and alignment that aren't known to be sound are left out."}, "run_times": ["structure search with the learned potential PET-MAD and D3 (81 atoms): 102 s on 16 vCPUs (AMD EPYC).", "r²SCAN+rVV10 potentials and edges of a bulk crystal in our DFT code, 2 runs (5 to 9 atoms): 6 to 10 s each on 16 vCPUs (AMD EPYC, Intel Xeon).", "HSE06 band edges of a bulk crystal in our DFT code, 2 runs (5 to 9 atoms): 9 to 17 s each on 16 vCPUs (AMD EPYC, Intel Xeon).", "r²SCAN+rVV10 relaxation of a slab in our DFT code, 3 runs (36 to 81 atoms): 59 to 319 s each on 16 vCPUs (AMD EPYC).", "r²SCAN+rVV10 single point of a slab in our DFT code, 3 runs (36 to 81 atoms): 16 to 167 s each on 16 vCPUs (AMD EPYC).", "HSE06 band edges of Bi₂Se₃, at listed points and over the zone, in our DFT code (5 atoms): 15 s on 16 vCPUs (AMD EPYC).", "HSE06 band edges of Bi₂Se₃ over the zone, without and with spin–orbit coupling, each started from r²SCAN, in our DFT code (5 atoms): 351 s on 16 vCPUs (Intel Xeon).", "HSE06 band edges of Cs₂PbCl₆, at listed points and over the zone, in our DFT code (9 atoms): 24 s on 16 vCPUs (Intel Xeon).", "HSE06 band edges of Cs₂PbCl₆ over the zone, without and with spin–orbit coupling, each started from r²SCAN, in our DFT code (9 atoms): 201 s on 16 vCPUs (Intel Xeon)."]}